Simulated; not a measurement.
{"formula": "Mn4P6N12S", "space_group": "I-43m", "property": "orbital make-up of the electronic states", "method": {"name": "r²SCAN, with Löwdin's projections of the states", "program": "our DFT code", "known_error": "In our tests on 61 crystals, our DFT code and VASP agreed within 0.05 eV on a centre and 1 point on a share nine times in ten, but another choice of orbitals often changes a share by 10 to 60% of itself, and typically moves a centre by 0.1 eV, or by 0.3 for an early metal's d and 0.7 for a metal's p."}, "notes": ["Our DFT code projects the states on free atoms' orbitals, made orthogonal by Löwdin's method, and our own script averages over energy, so counts and shares are approximate.", "A shell's centre is the mean energy of the middle 80% of its filled states, over all its element's atoms, and its marks are the means around their 10% and 90% points. Its count includes its share of the bonds, so a formally empty shell has one too.", "Energies are from the valence-band top, and states are counted down to −12 eV. A shell may have gaps between its marks, so its centre is a mean and needn't be a level. Weight in a distant band can pull a mark far out, and the centre too.", "The shares of the highest filled and the lowest empty state are means over any states that are degenerate with them. Those within 0.3 eV can differ, since a flatter band nearby can outweigh that state.", "The rest of the states lies in shells that aren't named, such as most elements' outer s, or in no orbital, as between the atoms. Most metals' empty p shells aren't projected on, so their neighbours' counts and shares take in part of that weight.", "The remaining notes are on the crystal's structure and ground state.", "r²SCAN can choose the wrong magnetic order, or give one to a crystal that really has none."], "caution": "Some of these results are doubtful; see the notes after them.", "structure": {"cell": {"a": 8.31}, "sites": [["Mn", "8c", 0.1669, 0.1669, 0.1669], ["P", "12d", 0.25, 0.5, 0], ["N", "24g", 0.1424, 0.1424, 0.4182], ["S", "2a", 0, 0, 0]], "relaxed_in": "r²SCAN", "starting_structure": "a guess, made by putting other elements into another crystal's structure, and relaxing or resizing it with learned potentials"}, "values": {"filled_shells": {"Mn 3d": {"electrons_per_atom": 5.3, "centre_eV": -1.94, "lower_mark_eV": -4.3, "upper_mark_eV": -0.3}, "P 3p": {"electrons_per_atom": 1.4, "centre_eV": -7.64, "lower_mark_eV": -10.5, "upper_mark_eV": -3.4}, "N 2p": {"electrons_per_atom": 4.4, "centre_eV": -4.44, "lower_mark_eV": -9.0, "upper_mark_eV": -1.4}, "S 3p": {"electrons_per_atom": 5.1, "centre_eV": -2.94, "lower_mark_eV": -4.1, "upper_mark_eV": -0.5}}, "shares_within_0.3_eV_of_the_valence_band_top_percent": {"Mn 3d": 50, "N 2p": 33, "S 3p": 11, "P 3p": 1, "the rest": 6}, "shares_within_0.3_eV_of_the_conduction_band_bottom_percent": {"Mn 3d": 86, "P 3p": 2, "N 2p": 2, "the rest": 10}, "shares_of_the_highest_filled_state_percent": {"Mn 3d": 46, "N 2p": 45, "S 3p": 3, "the rest": 5}, "shares_of_the_lowest_empty_state_percent": {"Mn 3d": 88, "P 3p": 1, "N 2p": 1, "the rest": 9}}, "ground_state": {"method": "r²SCAN", "program": "our DFT code", "energy_above_hull_meV_per_atom": 0, "magnetic_order": "antiferromagnetic"}, "notes_on_the_results": {"notes": ["What a shell has below the lowest energy that is counted, as in the 2s bands of N, O and F, is left out, so its count can be short. That limit may run through a band here, so the marks and centres of P 3p may depend on it.", "The remaining notes are on the crystal's structure and ground state.", "Without a U, the gap in r²SCAN of a compound with moments on an open d shell can be several times too narrow."]}, "run_times": {"this_property": ["Our DFT code, r²SCAN single point with density of states (23 atoms, 5×5×5 k-mesh, 10×10×10 k-mesh for the density of states, spin-polarised): 3.0 min on 16 vCPUs (AMD EPYC)."]}}